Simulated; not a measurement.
{"material": "Fm-3m VN(100) on I4/m Ba₂CaWO₆(001)", "family": "metals on semiconductors and insulators", "design": {"substrate": "Ba2CaWO6", "film": "VN", "fit": 1}, "method": "One abrupt interface between two stoichiometric slabs in vacuum, at 0 K, with the film strained to the substrate. Indices are on the axes of each space group's standard setting. Each crystal was relaxed beforehand in r²SCAN+rVV10 in VASP. The learned potential PET-MAD ranked its faces and endings, and with D3 chose the arrangement, and but for magnetic metals and some other magnets set the film's thinning and inner displacements and each slab's far face, which DFT holds as they are. r²SCAN+rVV10 in our DFT code (PAW, 480 eV, dipole correction) relaxed up to 6 Å on each side of the interface, and the same atoms of each slab alone, for up to three pairs of endings. The values are those of the pair with the highest work of separation less the cost of its two cuts, which is the potential's less what the bare slabs gain in DFT. Band edges are those of the unstrained bulk crystals in HSE06, plus any spin–orbit shift from r²SCAN in VASP, lined up by the atoms' potentials in each slab's middle, and followed to the interface along any field there.", "check_against_measurements": {"summary": "The barriers were compared with published measurements on 249 pairs, whatever face was measured and with a pair's two barriers related by its measured gap, and were 0.45 eV off for electrons and 0.53 for holes (root mean square), with the largest misses on wide gaps. Their differences between two substrates under one metal beat predicting none, though for electrons only narrowly without the gaps of over 5 eV, but those between two metals on one substrate didn't: they were 0.44 eV off against 0.38, though 70% of those measured at 0.2 eV or more had the right sign. The works were compared with those of 62 pairs, mostly from liquid drops on ceramics or glass and then raised by 28% (the median by which the solid metals' calculated surface energies exceed their liquids' measured surface tensions), and were 0.76 J/m² too high on average, most of all on nitrides, SiC and diamond, and their differences were worse than predicting none (1.04 against 0.54 J/m²). The dipole is unchecked. Where two metals' barriers were calculated to differ by 0.65 eV or more, the measured difference was typically a third of that, so a ranking of metals is the calculation's, and may not hold in real contacts. The 25 electron barriers that were calculated at 0.6 eV or less, with 1.5 eV or more for holes, were 0.5 eV too low on average. About a fifth of the library was added after this comparison: most of its magnets, ordered alloys and semimetals, every crystal of over 24 atoms, and those with Pr, Nd or a noble gas. Eleven electron barriers with those metals, seven of them Cr's, were then 0.77 eV off, or 0.43 without Cr on BN, which was 2.2 eV too low. Three more were stopped unfinished.", "properties": {"electron barrier": {"bar": "missed, with an error in a change of substrate of 0.63 eV, against a bar of 0.40 and 1.31 for predicting no change", "least_change_taken_as_resolved": "0.65 eV"}, "hole barrier": {"bar": "missed, with an error in a change of substrate of 0.80 eV, against a bar of 0.40 and 1.71 for predicting no change", "least_change_taken_as_resolved": "0.8 eV"}}, "failed": {"a barrier's change between two metals on one substrate": "an error of 0.44 eV, against a bar of 0.40 and 0.38 for predicting no change", "work of separation": "an error in a change of 1.04 J/m², against a bar of 0.45 and 0.54 for predicting no change"}}, "known_limit": "Against measurements of liquid metals on crystals with a gap, this method's works of separation did worse than predicting no change. They are those of ideal, clean faces, and can be many times the measured ones, above all on diamond, SiC and nitrides. Our DFT code often warns that a k-mesh, which is shifted off Γ, lacks the crystal's symmetry. For 107 bulk crystals with that warning, the HSE06 gaps were within 0.1 eV of VASP's. Its effect on the slabs is untested.", "warnings": ["VN is taken to have no magnetic order, and so has no spin here, whether or not r²SCAN would give it a moment.", "Nothing tests how far the two crystals would react in time, or whether this interface could be grown. Other faces, endings or oxygen contents can give very different values."], "substrate": {"formula": "Ba2CaWO6", "space_group": "I4/m", "lattice_lengths_A": [5.925, 5.925, 8.382], "face": "(001)", "cells_in_the_ending": 1, "outer_planes_before_relaxing": "CaWO₄, Ba₂O at 2.0 Å, O at 2.3 Å", "on_the_relaxed_bare_face": "each element's outermost atom lies at a depth of 0.0 Å for Ca, 0.2 Å for O, 0.4 Å for W and 2.2 Å for Ba", "hse06_gap_eV": 4.25, "r2scan_rvv10_gap_without_spin_orbit_coupling_eV": 3.27, "spin_orbit_coupling_included": true, "bare_ionisation_energy_eV": 6.34, "bare_electron_affinity_eV": 2.09}, "film": {"formula": "VN", "space_group": "Fm-3m", "lattice_lengths_A": [4.099, 4.099, 4.099], "face": "(100)", "cells_in_the_ending": 1, "outer_planes_before_relaxing": "VN, VN at 2.0 Å", "on_the_relaxed_bare_face": "each element's outermost atom lies at a depth of 0.0 Å for N and 0.3 Å for V", "note": "The lattice lengths are the unstrained crystal's, and the bare levels the strained film's.", "bare_work_function_eV": 3.59}, "fit": "4 cells of VN(100) on 1 of Ba₂CaWO₆(001), with [01-1] along [100], in 35.1 Å² and 98 atoms; the film is strained by +2.2% and +2.2% in the plane and −1.0% along its normal", "values": {"electron_barrier_eV": 0.86, "hole_barrier_eV": 3.38, "work_of_separation_J_per_m2": 2.09, "shortest_distance_across_A": 2.01, "interface_dipole_eV": 0.64}, "standard_errors": {}, "definitions": {"electron_barrier_eV": "The substrate's conduction edge less the Fermi level.", "hole_barrier_eV": "The Fermi level less the substrate's valence edge.", "work_of_separation_J_per_m2": "The energy to part the interface into two relaxed slabs, with the film still strained.", "shortest_distance_across_A": "The shortest distance between an atom of the substrate and one of the film.", "interface_dipole_eV": "How far joining raises the film's levels against the substrate's, from where a common vacuum level puts them."}, "search": ["the learned potential PET-MAD, with D3's dispersion, relaxed 32 placings of 2 pairs of endings, and has a work of separation of 2.19 J/m² for this one", "Ba₂CaWO₆ ends, before relaxing and in one cell of its face, in CaWO₄, Ba₂O at 2.0 Å, O at 2.3 Å", "VN ends, before relaxing and in one cell of its face, in VN, VN at 2.0 Å"], "other_endings": ["in the same DFT with Ba₂CaWO₆ ending in Ba₂O, O at 0.3 Å, CaWO₄ at 2.3 Å, which ranks 0.97 J/m² behind: electron barrier 0.32 eV, hole barrier 3.93 eV, dipole +2.25 eV and work of separation 1.13 J/m², with a bare ionisation energy of 5.26 eV for Ba₂CaWO₆ and V–O nearest across (its joined cell's furthest atom, of V, moved 0.47 Å; less sure, for charge in r²SCAN's own bands)"], "bonding": "shortest distance across 2.01 Å (N–W, the film's atom first); contacts within 1.17 times their covalent radii and 0.7 Å of both atoms' shortest: N–W 2.8 per nm² at 2.01 Å, V–O 11.4 per nm² at 2.08–2.13 Å, N–Ca 2.8 per nm² at 2.29 Å", "structure": {"cell_A": [[5.925, 0.0, 0.0], [0.0, 5.925, 0.0], [0.0, 0.0, 44.8]], "symbols": "O Ba Ba O Ca W O O O O O Ba Ba O Ca W O O O O O Ba Ba O Ca W O O O O O Ba Ba O Ca W O O O O O Ba Ba O Ca W O O O O V N V N V N V N V N V N V N V N V N V N V N V N V N V N V N V N V N V N V N V N V N V N V N V N", "substrate_atoms": 50, "positions_from_the_learned_potential_A": [[0.26, 5.59, 6.77], [2.76, 5.88, 7.07], [5.88, 3.11, 7.06], [2.94, 3.07, 7.12], [5.88, 0.01, 8.99], [2.94, 2.95, 9.03], [4.49, 4.11, 9.1], [1.4, 1.8, 8.98], [1.78, 4.49, 9.15], [4.09, 1.41, 8.97], [2.96, 2.87, 10.96], [0.01, 2.97, 11.18], [2.97, 0.01, 11.19], [5.92, 0.01, 11.32], [2.96, 2.96, 13.24], [0.0, 0.0, 13.24], [1.4, 1.32, 13.24], [4.53, 4.61, 13.24], [4.61, 1.4, 13.24], [1.32, 4.53, 13.24], [0.0, 0.0, 15.16], [2.96, 0.0, 15.34], [0.0, 2.96, 15.34], [2.96, 2.96, 15.51], [0.0, 0.0, 17.43], [2.96, 2.96, 17.43], [4.36, 4.28, 17.43], [1.57, 1.64, 17.43], [1.64, 4.36, 17.43], [4.28, 1.57, 17.43], [2.96, 2.96, 19.35], [0.0, 2.96, 19.53], [2.96, 0.0, 19.53], [0.0, 0.0, 19.7], [2.97, 2.96, 21.63], [0.01, 5.92, 21.59], [1.42, 1.31, 21.63], [4.52, 4.62, 21.66], [4.62, 1.41, 21.67], [1.31, 4.51, 21.63], [0.04, 5.92, 23.52], [2.96, 0.0, 23.74], [0.02, 2.97, 23.74], [2.9, 2.96, 23.97], [5.91, 0.0, 25.66], [2.98, 2.96, 25.88], [4.35, 4.33, 25.83], [1.59, 1.58, 25.91], [1.6, 4.36, 25.92], [4.33, 1.58, 25.83], [2.97, 0.01, 37.81], [4.46, 1.49, 38.03], [1.5, 1.49, 36.01], [2.98, 0.01, 35.93], [2.97, 0.0, 33.91], [1.49, 1.48, 33.91], [1.49, 1.32, 31.89], [3.04, 0.0, 31.93], [2.82, 0.01, 29.9], [1.48, 1.55, 29.9], [1.53, 1.32, 27.94], [3.0, 0.0, 27.89], [0.01, 0.01, 37.81], [1.5, 1.49, 38.03], [4.46, 1.49, 36.01], [0.02, 0.01, 35.93], [0.01, 0.0, 33.91], [4.45, 1.48, 33.91], [4.45, 1.66, 31.92], [5.86, 0.01, 31.93], [0.18, 0.0, 29.93], [4.45, 1.42, 29.92], [4.4, 1.62, 27.92], [0.0, 0.0, 27.96], [2.97, 2.97, 37.81], [4.46, 4.45, 38.03], [1.5, 4.45, 36.01], [2.98, 2.97, 35.93], [2.97, 2.96, 33.91], [1.49, 4.45, 33.91], [1.49, 4.62, 31.89], [2.9, 2.97, 31.9], [3.12, 2.97, 29.86], [1.48, 4.39, 29.9], [1.53, 4.63, 27.95], [2.87, 2.97, 27.92], [0.01, 2.97, 37.81], [1.5, 4.45, 38.03], [4.46, 4.45, 36.01], [0.02, 2.97, 35.93], [0.01, 2.96, 33.91], [4.45, 4.45, 33.91], [4.46, 4.27, 31.92], [0.09, 2.97, 31.93], [5.74, 2.96, 29.9], [4.45, 4.51, 29.91], [4.43, 4.28, 27.92], [5.88, 2.96, 27.92]], "relaxed_positions_A": [[0.26, 5.59, 6.77], [2.76, 5.88, 7.07], [5.88, 3.11, 7.06], [2.94, 3.07, 7.12], [5.88, 0.01, 8.99], [2.94, 2.95, 9.03], [4.49, 4.11, 9.1], [1.4, 1.8, 8.98], [1.78, 4.49, 9.15], [4.09, 1.41, 8.97], [2.96, 2.87, 10.96], [0.01, 2.97, 11.18], [2.97, 0.01, 11.19], [5.92, 0.01, 11.32], [2.96, 2.96, 13.24], [0.0, 0.0, 13.24], [1.4, 1.32, 13.24], [4.53, 4.61, 13.24], [4.61, 1.4, 13.24], [1.32, 4.53, 13.24], [0.0, 0.0, 15.16], [2.96, 0.0, 15.34], [0.0, 2.96, 15.34], [2.96, 2.96, 15.51], [0.0, 0.0, 17.43], [2.96, 2.96, 17.43], [4.36, 4.28, 17.43], [1.57, 1.64, 17.43], [1.64, 4.36, 17.43], [4.28, 1.57, 17.43], [2.96, 2.96, 19.35], [0.0, 2.96, 19.53], [2.96, 0.0, 19.53], [0.0, 0.0, 19.7], [2.97, 2.96, 21.65], [0.01, 5.92, 21.61], [1.51, 1.21, 21.62], [4.43, 4.72, 21.65], [4.72, 1.5, 21.65], [1.22, 4.42, 21.6], [0.05, 5.91, 23.52], [2.95, -0.0, 23.78], [0.02, 2.97, 23.78], [2.9, 2.99, 23.95], [5.92, 0.01, 25.69], [2.98, 2.96, 25.88], [4.39, 4.3, 25.84], [1.58, 1.61, 25.88], [1.63, 4.39, 25.91], [4.33, 1.57, 25.8], [3.02, -0.0, 37.82], [4.5, 1.48, 38.05], [1.54, 1.48, 36.02], [3.02, -0.0, 35.94], [3.01, -0.0, 33.92], [1.53, 1.48, 33.92], [1.53, 1.31, 31.85], [3.07, -0.02, 31.94], [2.88, 0.04, 29.9], [1.53, 1.59, 29.91], [1.47, 1.4, 27.99], [3.01, 0.02, 27.86], [0.05, -0.0, 37.82], [1.54, 1.48, 38.05], [4.5, 1.48, 36.02], [0.06, -0.0, 35.94], [0.05, -0.0, 33.92], [4.49, 1.48, 33.92], [4.49, 1.68, 31.96], [5.88, -0.0, 31.96], [0.22, 0.02, 29.98], [4.49, 1.41, 29.92], [4.29, 1.45, 27.92], [0.01, -0.02, 27.98], [3.02, 2.96, 37.82], [4.5, 4.44, 38.05], [1.54, 4.44, 36.02], [3.02, 2.96, 35.94], [3.01, 2.96, 33.92], [1.53, 4.44, 33.92], [1.52, 4.59, 31.88], [2.94, 2.96, 31.88], [3.2, 2.97, 29.8], [1.53, 4.39, 29.9], [1.58, 4.69, 27.97], [2.91, 2.99, 27.89], [0.05, 2.96, 37.82], [1.54, 4.44, 38.05], [4.5, 4.44, 36.02], [0.06, 2.96, 35.94], [0.05, 2.96, 33.92], [4.49, 4.44, 33.92], [4.49, 4.24, 31.92], [0.15, 2.95, 31.97], [5.79, 2.96, 29.99], [4.51, 4.52, 29.9], [4.55, 4.22, 27.93], [5.91, 2.94, 27.96]], "largest_force_eV_per_A": 0.074}, "run_times": ["structure search with the learned potential PET-MAD and D3 (98 atoms): 295 s on 16 vCPUs (AMD EPYC).", "r²SCAN+rVV10 potentials and edges of a bulk crystal in our DFT code (10 atoms): 16 s on 16 vCPUs (Intel Xeon).", "HSE06 band edges of a bulk crystal in our DFT code (10 atoms): 11 s on 16 vCPUs (AMD EPYC).", "r²SCAN+rVV10 relaxation of a slab in our DFT code, 5 runs (48 to 98 atoms): 56 to 792 s each on 16 vCPUs (AMD EPYC).", "r²SCAN+rVV10 single point of a slab in our DFT code, 5 runs (48 to 98 atoms): 34 to 199 s each on 16 vCPUs (AMD EPYC)."]}